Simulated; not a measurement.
{"property": "nucleation of a metal on a surface: a small cluster, flat against heaped", "metal": "Mo", "atoms": 2, "substrate": "hydroxylated α-Al₂O₃(0001), with 15.3 bridging OH per nm²", "series": ["Mo clusters on hydroxylated α-Al₂O₃(0001), with 15.3 bridging OH per nm², by the number of atoms", "Clusters of 2 atoms on hydroxylated α-Al₂O₃(0001), with 15.3 bridging OH per nm², by the metal", "Clusters of 2 Mo atoms, by the substrate"], "slab": "The slab was cut from the bulk crystal, with 4 Al–O₃–Al layers, of which the lowest is held. Each outer Al was replaced by three H. Its back is bare and relaxed. Its cell has 154 atoms.", "method": "Plane-wave PAW DFT, with a dipole correction, a 2×2 k-mesh and 0.03 eV of Gaussian smearing, from which the energies are extrapolated to none. r²SCAN+rVV10 (cutoff 570 eV) chose the structures. PBEsol (510 eV) and rev-vdW-DF2 (510 eV) relaxed those again wherever they give a value, with no wider search. All are on r²SCAN+rVV10's lattice. HSE06+D3(BJ) (510 eV) gives single points on r²SCAN+rVV10's structures. In the DFT code each final energy had a search for lower electronic states with collinear spins, which doesn't try every magnetic order. There is no spin–orbit, zero-point or thermal term, and no vibrations were calculated. The free atom is in each method's lowest state, which needn't be the real atom's.", "search": "The learned potentials PET-MAD-S v1.6.0 and PET-OMat-S v1.0.0 (with D3) and a third one relaxed 350 random, grown and altered starts, and any that split or came within 4.3 Å of its periodic image was dropped. r²SCAN+rVV10 at 450 eV on a 1×1 k-mesh shifted off Γ began to relax 16 of their low structures, and went on with 8, of which 4 had the full settings. A potential also chose some of the relaxations' steps, but every structure here ends on DFT's own forces (at most 0.06 eV/Å, or 0.08 in the other relaxed methods).", "definitions": "A cluster is heaped if an atom sits on top of others, or stands over 1.2 Å above one and clearly further from the slab, so an upright one counts. Any other is called flat, and can be tilted, puckered or even three-dimensional. Either may be a saddle. One under which a bond of the slab has parted counts apart, as reacted. Reactions, alloying and defects weren't searched for. But for their difference, the energies are of the lower of flat and heaped, and a positive binding is a gain.", "known_errors": "This method missed our own marks against measurements. In r²SCAN+rVV10, dimers' binding on metals had a median error of 47% (0.09 eV; always guessing the measured median gives 34%), too strong in 6 of 14, with the right sign in 10 of 11 changes over 0.1 eV. Lone atoms' binding, nearly all on metals, had a median error of 26% (0.53 eV; always guessing the measured median gives 15%), too strong in 21 of 26, with the right sign in 48 of 62 changes over 0.1 eV. Whether the flat cluster of six is the lower gave the observed wetting in 50 of 59 pairs, and wrongly said 'wets' in 9 and 'does not wet' in 0, while guessing that metals alone are wetted gets 50. No nitride, silica or passivated face was among these. A search of twice the effort from another seed, on 25 random pairs of this sort, ended over 0.1 eV lower for 8 of 129 structures and as much higher for 1 (by at most 1.2 eV, or 11% of that one's binding against free atoms). It found 6 forms that the first hadn't, and missed 3. With a denser mesh (and a metal one layer thicker) or a wider sheet, the binding per atom of 12 clusters of four against free atoms moved by at most 0.09 eV (2%). Heaped less flat moved by at most 0.11 eV (10% of its mean size), but for one case whose new search missed the lowest heap, by 2.0 eV.", "doubts": ["Some of these results are doubtful; see the notes after them."], "note": "Its flat form's atoms differ in height by 1.1 Å, so that form isn't a level layer.", "energies_eV": {"heaped less flat, for the whole cluster (positive if flat is lower)": {"r²SCAN+rVV10": -0.26, "PBEsol": -0.25, "rev-vdW-DF2": -0.2, "HSE06+D3(BJ)": -0.24}, "binding per atom, against lone adatoms": {"r²SCAN+rVV10": 1.44, "PBEsol": 2.49, "rev-vdW-DF2": 2.33, "HSE06+D3(BJ)": 1.26}, "binding of the last atom, against a lone adatom": {"r²SCAN+rVV10": 2.88, "PBEsol": 4.98, "rev-vdW-DF2": 4.66, "HSE06+D3(BJ)": 2.51}, "energy per atom over the bulk metal": {"r²SCAN+rVV10": 4.0, "PBEsol": 4.2, "rev-vdW-DF2": 3.91}, "binding per atom, against free atoms": {"r²SCAN+rVV10": 1.99, "PBEsol": 2.92, "rev-vdW-DF2": 2.85, "HSE06+D3(BJ)": 2.0}}, "agreement_on_the_sign": {"heaped less flat, for the whole cluster (positive if flat is lower)": "all 4 methods agree", "binding per atom, against lone adatoms": "all 4 methods agree"}, "structures_in_r²SCAN+rVV10": {"surface_cell_ang": [[12.58, 0.0], [-6.29, 10.89]], "flat": {"shape": "a line", "raised_atoms": 0, "distances_between_neighbours_ang": [2.01], "each_atom's_nearest_in_the_slab_ang": ["O 2.27, H 2.55", "H 2.86"], "heights_over_the_clean_slab's_highest_atom_but_H_ang": [2.26, 3.41], "largest_move_of_a_slab_atom_but_H_ang": 0.08, "bader_charge_e": 0.07, "atoms'_Hirshfeld_moments_muB": [-2.3, 2.4], "moment_of_the_cell_muB": 0.0, "highest_filled_and_lowest_empty_level_on_the_mesh_from_the_vacuum_eV": [-4.01, -2.18], "binding_within_the_cluster_lifted_off_and_frozen_eV": 2.59, "binding_of_that_frozen_cluster_to_the_slab_eV": 1.13, "distance_to_its_periodic_image_ang": 11.0, "atoms_from_its_middle_ang": ["Mo 0.30 0.77 -0.57", "Mo -0.30 -0.77 0.57"], "nearest_slab_atoms_ang": ["O 0.12 0.76 -2.84", "H 0.84 1.41 -2.98", "H -1.43 2.57 -1.96", "H -0.41 -2.08 -1.97", "H -2.31 0.43 -1.96", "H 2.14 -1.15 -1.97", "H 1.26 3.63 -1.98", "H 3.33 0.88 -2.02"]}, "heaped": {"shape": "a line", "raised_atoms": 1, "distances_between_neighbours_ang": [2.02], "each_atom's_nearest_in_the_slab_ang": ["O 2.36, O 2.41, H 2.44, H 2.64", "H 2.63"], "heights_over_the_clean_slab's_highest_atom_but_H_ang": [2.04, 3.42], "largest_move_of_a_slab_atom_but_H_ang": 0.13, "bader_charge_e": 0.07, "atoms'_Hirshfeld_moments_muB": [2.3, -2.4], "moment_of_the_cell_muB": 0.0, "highest_filled_and_lowest_empty_level_on_the_mesh_from_the_vacuum_eV": [-3.84, -2.07], "binding_within_the_cluster_lifted_off_and_frozen_eV": 2.59, "binding_of_that_frozen_cluster_to_the_slab_eV": 1.39, "distance_to_its_periodic_image_ang": 11.3, "atoms_from_its_middle_ang": ["Mo 0.56 0.48 -0.69", "Mo -0.56 -0.48 0.69"], "nearest_slab_atoms_ang": ["O 1.24 -0.45 -2.75", "O -0.32 1.54 -2.66", "H -1.20 -0.75 -1.85", "H 2.05 0.10 -2.83", "H -1.13 2.05 -2.52", "H 2.43 2.43 -1.88", "O -1.34 -0.89 -2.81", "O 2.28 2.19 -2.79"]}}, "states_in_HSE06+D3(BJ)": {"flat": {"moment_of_the_cell_muB": 0.0, "highest_filled_and_lowest_empty_level_on_the_mesh_from_the_vacuum_eV": [-4.14, -2.06]}, "heaped": {"moment_of_the_cell_muB": 0.0, "highest_filled_and_lowest_empty_level_on_the_mesh_from_the_vacuum_eV": [-3.88, -1.94]}, "clean slab": {"band_edges_from_the_vacuum_on_a_3x3_mesh_through_Gamma_eV": [-6.32, -0.63]}, "D3's_part_of_heaped_less_flat_which_can_jump_with_coordination_eV": -0.04}, "lone_adatom": {"binding_against_the_free_atom_eV": {"r²SCAN+rVV10": 0.55, "PBEsol": 0.43, "rev-vdW-DF2": 0.52, "HSE06+D3(BJ)": 0.75}, "in_r²SCAN+rVV10": {"each_atom's_nearest_in_the_slab_ang": ["O 2.47, H 2.81, H 2.81"], "heights_over_the_clean_slab's_highest_atom_but_H_ang": [2.45], "largest_move_of_a_slab_atom_but_H_ang": 0.04, "bader_charge_e": 0.06, "atoms'_Hirshfeld_moments_muB": [5.6], "moment_of_the_cell_muB": 6.0, "highest_filled_and_lowest_empty_level_on_the_mesh_from_the_vacuum_eV": [-3.57, -1.85]}}, "free_atom's_unpaired_electrons": {"r²SCAN+rVV10": 6.0, "PBEsol": 6.0, "rev-vdW-DF2": 6.0, "HSE06+D3(BJ)": 6.0}, "bulk_metal_cohesive_energy_eV": {"r²SCAN+rVV10": 5.99, "PBEsol": 7.12, "rev-vdW-DF2": 6.76}, "clean_slab_in_r²SCAN+rVV10": {"band_edges_from_the_vacuum_on_a_3x3_mesh_through_Gamma_eV": [-5.57, -0.57]}, "notes_on_the_results": {"doubts": ["With 1 Mo a reacted structure lies lower in r²SCAN+rVV10, so the intact ones that the energies use are only metastable."]}, "run_times": ["relaxations with a learned potential, and not DFT, 6 runs (155 to 156 atoms): 1 to 21 s each on one shared H100.", "search for a cluster's structures on the learned potential PET-MAD-S v1.6.0, 2 runs (155 to 156 atoms): 401 to 1,100 s each on 8 vCPUs (AMD EPYC).", "search for a cluster's structures on the learned potential PET-OMat-S v1.0.0, 2 runs (155 to 156 atoms): 1,213 to 1,458 s each on 8 vCPUs (AMD EPYC, Intel Xeon).", "r²SCAN+rVV10 points of a first look at a cluster, in the DFT code, 10 runs (155 to 156 atoms): 237 to 458 s each on 8 vCPUs (AMD EPYC, Intel Xeon).", "r²SCAN+rVV10 points of a first look at a cluster (first steps chosen on PET-MAD-S v1.6.0, corrected to them), in the DFT code, 11 runs (155 to 156 atoms): 243 to 628 s each on 8 vCPUs (AMD EPYC, Intel Xeon).", "r²SCAN+rVV10 points of a first look at a cluster (first steps chosen on PET-OMat-S v1.0.0, corrected to them), in the DFT code, 5 runs (155 to 156 atoms): 257 to 408 s each on 8 vCPUs (AMD EPYC).", "r²SCAN+rVV10 points that relax a cluster, in the DFT code, 8 runs (155 to 156 atoms): 155 to 762 s each on 8 vCPUs (AMD EPYC, Intel Xeon).", "r²SCAN+rVV10 points that relax a cluster (first steps chosen on PET-MAD-S v1.6.0, corrected to them), in the DFT code, 4 runs (155 to 156 atoms): 287 to 1,165 s each on 8 vCPUs (AMD EPYC, Intel Xeon).", "r²SCAN+rVV10 points that relax a cluster, with the search for lower states, in the DFT code, 4 runs (155 to 156 atoms): 328 to 2,804 s each on 16 vCPUs (AMD EPYC, Intel Xeon).", "r²SCAN+rVV10 points that relax a cluster, with the search for lower states (first steps chosen on PET-MAD-S v1.6.0, corrected to them), in the DFT code, 3 runs (155 to 156 atoms): 543 to 790 s each on 16 vCPUs (AMD EPYC, Intel Xeon).", "PBEsol points that relax a cluster, with the search for lower states, in the DFT code, 2 runs (155 to 156 atoms): 295 to 488 s each on 16 vCPUs (AMD EPYC, Intel Xeon).", "rev-vdW-DF2 points that relax a cluster, with the search for lower states, in the DFT code, 2 runs (155 to 156 atoms): 354 to 655 s each on 16 vCPUs (AMD EPYC, Intel Xeon).", "HSE06+D3(BJ) single point of a cluster on its slab, with the search for lower states, in the DFT code, 3 runs (155 to 156 atoms): 44 to 57 s each on one H200.", "r²SCAN+rVV10 single points of a cluster lifted off its slab, with the search for lower states, in the DFT code, 2 runs (2 atoms): 79 to 155 s each on 8 vCPUs (AMD EPYC, Intel Xeon).", "PBEsol points that relax a cluster, with the search for lower states (first steps chosen on PET-MAD-S v1.6.0, corrected to them), in the DFT code (156 atoms): 296 s on 16 vCPUs (AMD EPYC).", "rev-vdW-DF2 points that relax a cluster, with the search for lower states (first steps chosen on PET-MAD-S v1.6.0, corrected to them), in the DFT code (156 atoms): 557 s on 16 vCPUs (Intel Xeon).", "r²SCAN+rVV10 relaxation of a clean slab (154 atoms): 156 s on 16 vCPUs (AMD EPYC).", "test of whether clusters break a slab's bonds, on the learned potential PET-MAD-S v1.6.0 (158 atoms): 555 s on 4 vCPUs (AMD EPYC).", "test of whether clusters break a slab's bonds, on the learned potential PET-OMat-S v1.0.0 (158 atoms): 863 s on 4 vCPUs (AMD EPYC).", "drawing of a cluster's random starts, 14 runs (155 to 160 atoms): 1 to 3 s each on 4 vCPUs (AMD EPYC, Intel Xeon).", "r²SCAN+rVV10 points that relax a cluster (first steps chosen on PET-OMat-S v1.0.0, corrected to them), in the DFT code (155 atoms): 214 s on 8 vCPUs (AMD EPYC).", "PBEsol relaxation of a clean slab, 2 runs (154 atoms): 37 to 89 s each on 16 vCPUs (AMD EPYC).", "rev-vdW-DF2 relaxation of a clean slab, 2 runs (154 atoms): 47 to 117 s each on 16 vCPUs (AMD EPYC).", "r²SCAN+rVV10 single point of a clean slab, with the search for lower states, in the DFT code (154 atoms): 119 s on 16 vCPUs (AMD EPYC).", "r²SCAN+rVV10 states of a free atom in the DFT code (1 atoms): 34 s on 8 vCPUs (AMD EPYC).", "r²SCAN+rVV10 relaxation of a bulk metal in the DFT code (1 atoms): 11 s on 8 vCPUs (AMD EPYC).", "r²SCAN+rVV10 single point of a clean slab, for its band edges, in the DFT code (154 atoms): 10 s on one H200.", "PBEsol single point of a clean slab, with the search for lower states, in the DFT code (154 atoms): 77 s on 16 vCPUs (AMD EPYC).", "PBEsol states of a free atom in the DFT code (1 atoms): 13 s on 8 vCPUs (AMD EPYC).", "PBEsol relaxation of a bulk metal in the DFT code (1 atoms): 8 s on 8 vCPUs (AMD EPYC).", "rev-vdW-DF2 single point of a clean slab, with the search for lower states, in the DFT code (154 atoms): 87 s on 16 vCPUs (AMD EPYC).", "rev-vdW-DF2 states of a free atom in the DFT code (1 atoms): 24 s on 8 vCPUs (AMD EPYC).", "rev-vdW-DF2 relaxation of a bulk metal in the DFT code (1 atoms): 8 s on 8 vCPUs (AMD EPYC).", "HSE06+D3(BJ) single point of a clean slab, with the search for lower states, in the DFT code (154 atoms): 43 s on one H200.", "HSE06+D3(BJ) states of a free atom in the DFT code (1 atoms): 25 s on 8 vCPUs (AMD EPYC).", "HSE06+D3(BJ) single point of a clean slab, for its band edges, in the DFT code (154 atoms): 13 s on one H100."]}